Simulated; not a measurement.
{"formula": "LiZrPt", "space_group": "Cmcm", "property": "orbital make-up of the electronic states", "method": {"name": "r²SCAN, with Löwdin's projections of the states", "program": "our DFT code", "known_error": "In our tests on 61 crystals, our DFT code and VASP agreed within 0.05 eV on a centre and 1 point on a share nine times in ten, but another choice of orbitals often changes a share by 10 to 60% of itself, and typically moves a centre by 0.1 eV, or by 0.3 for an early metal's d and 0.7 for a metal's p."}, "notes": ["Our DFT code projects the states on free atoms' orbitals, made orthogonal by Löwdin's method, and our own script averages over energy, so counts and shares are approximate.", "A shell's centre is the mean energy of the middle 80% of its filled states, over all its element's atoms, and its marks are the means around their 10% and 90% points. Its count includes its share of the bonds, so a formally empty shell has one too.", "Energies are from the Fermi level, and states are counted down to −12 eV, or −17 for Zr 4d. A shell may have gaps between its marks, so its centre is a mean and needn't be a level. Weight in a distant band can pull a mark far out, and the centre too.", "Densities of states are of both spins, and are converged to about 5%, except beside narrow peaks and in dips. Those at the Fermi level are averaged over about 0.1 eV, so beside a steep edge they take in its tail.", "The rest of the states lies in shells that aren't named, such as most elements' outer s, or in no orbital, as between the atoms. Most metals' empty p shells aren't projected on, so their neighbours' counts and shares take in part of that weight.", "These states are calculated without spin–orbit coupling, which would split Pt 5d."], "structure": {"cell": {"a": 4.399, "b": 9.194, "c": 5.137}, "sites": [["Li", "4a", 0, 0, 0], ["Zr", "4c", 0, 0.2901, 0.25], ["Pt", "4c", 0, 0.604, 0.25]], "relaxed_in": "r²SCAN", "starting_structure": "a guess, made by putting other elements into another crystal's structure, and relaxing or resizing it with learned potentials"}, "values": {"filled_shells": {"Zr 4d": {"electrons_per_atom": 3.0, "centre_eV": -2.47, "lower_mark_eV": -4.9, "upper_mark_eV": -0.3}, "Pt 5d": {"electrons_per_atom": 8.9, "centre_eV": -4.02, "lower_mark_eV": -4.8, "upper_mark_eV": -3.1}}, "states_at_the_fermi_level_per_eV_per_atom": 0.56, "mean_states_per_eV_per_atom_in_ranges_from_the_fermi_level": {"−1.5 to 0 eV": 0.49, "−0.3 to 0 eV": 0.52, "0 to 0.3 eV": 0.54, "0 to 1.5 eV": 0.67}, "shares_at_the_fermi_level_percent": {"Zr 4d": 52, "Pt 5d": 10, "the rest": 39}, "states_at_the_fermi_level_per_eV_per_atom_of_its_element": {"Zr 4d": 0.87, "Pt 5d": 0.16}}, "ground_state": {"method": "r²SCAN", "program": "our DFT code", "energy_above_hull_meV_per_atom": 0, "magnetic_order": "none"}, "notes_on_the_results": {"notes": ["Within 1.5 eV of the Fermi level the density of states, per eV and atom and averaged over about 0.1 eV, is highest (1.04) at +1.15 eV. Within 1.5 eV of the Fermi level it is lowest (0.28) at −0.65 eV."]}, "run_times": {"this_property": ["Our DFT code, r²SCAN single point with density of states (6 atoms, 567 k-points, 3,757-point k-mesh for the density of states): 8 s on 16 vCPUs (AMD EPYC)."]}}